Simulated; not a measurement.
{"formula": "Pd3Ga2S2", "space_group": "R-3m", "property": "orbital make-up of the electronic states", "method": {"name": "r²SCAN, with Löwdin's projections of the states", "program": "our DFT code", "known_error": "In our tests on 61 crystals, our DFT code and VASP agreed within 0.05 eV on a centre and 1 point on a share nine times in ten, but another choice of orbitals often changes a share by 10 to 60% of itself, and typically moves a centre by 0.1 eV, or by 0.3 for an early metal's d and 0.7 for a metal's p."}, "notes": ["Our DFT code projects the states on free atoms' orbitals, made orthogonal by Löwdin's method, and our own script averages over energy, so counts and shares are approximate.", "A shell's centre is the mean energy of the middle 80% of its filled states, over all its element's atoms, and its marks are the means around their 10% and 90% points. Its count includes its share of the bonds, so a formally empty shell has one too.", "Energies are from the Fermi level, and states are counted down to −12 eV, or −17 for Ga 4s, Ga 4p and S 3p. A shell may have gaps between its marks, so its centre is a mean and needn't be a level. Weight in a distant band can pull a mark far out, and the centre too.", "Densities of states are of both spins, and are converged to about 5%, except beside narrow peaks and in dips. Those at the Fermi level are averaged over about 0.1 eV, so beside a steep edge they take in its tail.", "The rest of the states lies in shells that aren't named, such as most elements' outer s, or in no orbital, as between the atoms. Most metals' empty p shells aren't projected on, so their neighbours' counts and shares take in part of that weight."], "structure": {"cell": {"a": 5.66, "c": 12.917}, "sites": [["Pd", "9d", 0.5, 0, 0.5], ["Ga", "3a", 0, 0, 0], ["Ga", "3b", 0, 0, 0.5], ["S", "6c", 0, 0, 0.2945]], "relaxed_in": "r²SCAN", "starting_structure": "a guess, made by putting other elements into a known structure and scaling its cell"}, "values": {"filled_shells": {"Pd 4d": {"electrons_per_atom": 9.1, "centre_eV": -3.61, "lower_mark_eV": -5.8, "upper_mark_eV": -1.7}, "Ga 4s": {"electrons_per_atom": 1.4, "centre_eV": -5.85, "lower_mark_eV": -8.0, "upper_mark_eV": -0.8}, "Ga 4p": {"electrons_per_atom": 1.7, "centre_eV": -3.85, "lower_mark_eV": null, "upper_mark_eV": -0.9}, "S 3p": {"electrons_per_atom": 4.4, "centre_eV": -4.19, "lower_mark_eV": -7.2, "upper_mark_eV": -1.1}}, "states_at_the_fermi_level_per_eV_per_atom": 0.32, "mean_states_per_eV_per_atom_in_ranges_from_the_fermi_level": {"−1.5 to 0 eV": 0.4, "−0.3 to 0 eV": 0.41, "0 to 0.3 eV": 0.46, "0 to 1.5 eV": 0.3}, "shares_at_the_fermi_level_percent": {"Pd 4d": 40, "S 3p": 30, "Ga 4p": 13, "Ga 4s": 12, "the rest": 5}, "states_at_the_fermi_level_per_eV_per_atom_of_its_element": {"Pd 4d": 0.3, "Ga 4s": 0.14, "Ga 4p": 0.15, "S 3p": 0.34}}, "ground_state": {"method": "r²SCAN", "program": "our DFT code", "energy_above_hull_meV_per_atom": 251, "magnetic_order": "none"}, "notes_on_the_results": {"notes": ["Part of Ga 4p lies far down, among the s bands, which pull its lower mark down to −9.6 eV, so that isn't given as a value.", "Within 1.5 eV of the Fermi level the density of states, per eV and atom and averaged over about 0.1 eV, is highest (0.67) at +0.35 eV. It stays above half of that from +0.03 to +0.53 eV. Within 1.5 eV of the Fermi level it is lowest (0.13) at +0.85 eV."]}, "run_times": {"this_property": ["Our DFT code, r²SCAN single point with density of states (7 atoms, 8×8×8 k-mesh, 14×14×14 k-mesh for the density of states): 12 s on 16 vCPUs (AMD EPYC)."]}}